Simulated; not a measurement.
{"formula": "Cm2(CN2)3", "space_group": "C2/m", "property": "altermagnetism and spin splitting", "method": {"name": "r²SCAN", "program": "dft", "known_error": "Its classing of a given order agreed with a second analysis for all 137 antiferromagnets in our tests, so it is as sure as the calculated order and structure."}, "notes": ["These values belong to the calculated collinear order, which may well not be the real one, and another order would have others.", "The values leave out spin–orbit coupling.", "The remaining notes are on the crystal's structure and ground state.", "Nearly all the compounds of Cm from which the hull is built are copies of like elements' compounds, so a missing competing phase is likelier than usual.", "The gap in r²SCAN is typically 20 to 30% too narrow, by our tests.", "r²SCAN can choose the wrong magnetic order, or give one to a crystal that really has none."], "structure": {"cell": {"a": 14.708, "b": 3.905, "c": 5.297, "beta": 96.29}, "sites": [["Cm", "4i", 0.1342, 0, 0.5719], ["C", "2a", 0, 0, 0], ["C", "4i", 0.3281, 0, 0.9059], ["N", "4i", 0.0109, 0, 0.2324], ["N", "4i", 0.3108, 0, 0.6714], ["N", "4i", 0.3423, 0, 0.1354]], "relaxed_in": "r²SCAN", "starting_structure": "a guess, made by putting other elements into another crystal's structure, with its cell estimated from like compounds, by learned potentials and a fit to DFT's volumes"}, "values": {"is_altermagnet": false, "largest_spin_moment_within_a_sphere_μB": 6.46}, "ground_state": {"method": "r²SCAN", "program": "dft", "energy_above_hull_meV_per_atom": 0, "magnetic_order": "antiferromagnetic"}, "notes_on_the_results": {"notes": ["In the calculated order, spins are opposed in all of the Cm–Cm pairs at 3.91 Å and in all at 3.94 Å. The real crystal's pattern can be another.", "It isn't an altermagnet, since a translation takes one spin's atoms to the other's, which makes the two spins' bands the same at every k-point. None of the orders that were searched is one."]}}